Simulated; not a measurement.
{"formula": "HfIr4Sn6", "space_group": "I-42m", "property": "Bader charges", "method": {"name": "r²SCAN, with Bader's analysis of the density", "program": "our DFT code", "known_error": "In our tests on over 100 crystals, our DFT code's and VASP's mean charges of an element differed by 0.01 e in the median, and by about 0.3 e at most, in perchlorates, where our DFT code's match a calculation with all the electrons."}, "notes": ["Sites are numbered by element in the order of the structure's list, and are given only where an element's atoms differ by 0.05 e or more.", "A Bader charge is not an oxidation state: in a salt it's usually smaller, and in an alloy it also counts how the atoms share the space.", "Our own script averages the atoms' charges, and gives any maximum of the density on a bond between two like atoms of a non-metal or metalloid to those atoms.", "Electrons between the atoms, as in an electride, count as an atom's unless the density has a maximum there.", "The values leave out spin–orbit coupling."], "structure": {"cell": {"a": 6.924, "c": 9.655}, "sites": [["Hf", "2a", 0, 0, 0], ["Ir", "8i", 0.197, 0.197, 0.4294], ["Sn", "4c", 0, 0.5, 0], ["Sn", "8i", 0.1508, 0.1508, 0.7102]], "relaxed_in": "r²SCAN", "starting_structure": "a guess, made by putting other elements into a known structure and scaling its cell"}, "values": {"mean_charges_e": {"Hf": 1.66, "Ir": -1.29, "Sn": 0.58}, "charges_of_unlike_sites_e": {"Sn1": 0.74, "Sn2": 0.51}, "mean_basin_volumes_Å3": {"Hf": 16.9, "Ir": 23.1, "Sn": 20.4}}, "ground_state": {"method": "r²SCAN", "program": "our DFT code", "energy_above_hull_meV_per_atom": 191, "magnetic_order": "none"}, "run_times": {"this_property": ["Our DFT code, r²SCAN single point with Bader charges (11 atoms, 7×7×7 k-mesh): 45 s on 4 vCPUs (AMD EPYC)."]}}